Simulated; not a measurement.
{"formula": "FrNaS", "space_group": "P4/nmm", "property": "band gap", "method": {"name": "HSE06, without phonons or spin–orbit coupling, but for the values that name the coupling", "program": "dft", "known_error": "In our tests on 150 semiconductors to which it gave 1 to 4 eV, HSE06 missed the measured gap by 0.3 eV on average, and was up to about 1 eV too narrow in ionic ones."}, "notes": ["The change that spin–orbit coupling makes to the gap is from HSE06 made self-consistent with it.", "In our tests on 16 gaps under 4 eV, HSE06 with the coupling was 0.2 eV narrower than measured on average, and it can be 1 eV narrower in an ionic crystal.", "The remaining notes are on the crystal's structure and ground state.", "Rough estimates, from structures that learned potentials relaxed, put some other structures of this formula higher, and DFT didn't calculate them.", "Nearly all the compounds of Fr from which the hull is built are copies of like elements' compounds, so a missing competing phase is likelier than usual."], "structure": {"origin_choice": 2, "cell": {"a": 4.8, "c": 7.976}, "sites": [["Fr", "2c", 0.25, 0.25, 0.351], ["Na", "2a", 0.75, 0.25, 0], ["S", "2c", 0.25, 0.25, 0.8138]], "relaxed_in": "r²SCAN+rVV10", "starting_structure": "a guess, made by putting other elements into another crystal's structure, with its cell estimated from like compounds, by learned potentials and a fit to DFT's volumes"}, "values": {"band_gap_eV": 3.03, "gap_type": "indirect", "valence_top_at": "Z", "conduction_bottom_at": "Γ", "least_direct_gap_eV": 3.14, "least_direct_gap_at": "Γ", "band_gap_with_spin_orbit_eV": 2.95, "least_direct_gap_with_spin_orbit_eV": 3.06}, "ground_state": {"method": "r²SCAN+rVV10", "program": "dft", "energy_above_hull_meV_per_atom": 0, "band_gap_eV": 2.62, "band_gap_with_spin_orbit_eV": 2.56, "magnetic_order": "none"}, "run_times": {"this_property": ["HSE06 single point with band energies (6 atoms, 75 k-points, bands at 6 k-points): 20 s on 16 vCPUs (Intel Xeon).", "HSE06 single point (6 atoms, 32 k-points): 8 s on 16 vCPUs (Intel Xeon).", "HSE06+SOC single point (6 atoms, 32 k-points): 3.2 min on 16 vCPUs (Intel Xeon).", "Together these used 59 vCPU-minutes."]}}